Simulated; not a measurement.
{"material": "I-42d AgAlSe₂(101) on F-43m GaP(100)", "family": "junctions of semiconductors and insulators", "design": {"substrate": "GaP", "film": "AgAlSe2", "fit": 1}, "method": "One abrupt interface between two stoichiometric slabs in vacuum, at 0 K, with the film strained to the substrate. Indices are on the axes of each space group's standard setting. Each crystal was relaxed beforehand in r²SCAN+rVV10 in VASP. The learned potential PET-MAD ranked its faces and endings, and with D3 chose the arrangement, and but for magnetic metals and some other magnets set the film's thinning and inner displacements and each slab's far face, which DFT holds as they are. r²SCAN+rVV10 in our DFT code (PAW, 480 eV, dipole correction) relaxed up to 6 Å on each side of the interface, and the same atoms of each slab alone, for up to three pairs of endings. The values are those of the pair with the highest work of separation less the cost of its two cuts, which is the potential's less what the bare slabs gain in DFT. Band edges are those of the unstrained bulk crystals in HSE06, plus any spin–orbit shift from r²SCAN in VASP, lined up by the atoms' potentials in each slab's middle, and followed to the interface along any field there.", "check_against_measurements": {"summary": "The valence offsets were compared with published measurements on 103 pairs, whatever face was measured, and the conduction offsets on 40, many of them derived from measured gaps. They were 0.91 and 0.93 eV off (root mean square). Half of the valence offsets were within 0.38 eV, but 19 missed by over 1 eV, and the worst by 3.9 eV. Sorted afterwards, those with a face that is said to be made neutral by a partly filled plane, or with a warning of a field, did no better than predicting no change, and those with a gap of over 6 eV were about 1.2 eV off. The work and the dipole are unchecked. About a fifth of the library was added after this comparison: most of its magnets, ordered alloys and semimetals, every crystal of over 24 atoms, and those with Pr, Nd or a noble gas.", "properties": {"valence offset": {"bar": "missed, with a mean error in a change of 0.92 eV, against a bar of 0.35 and 1.76 for predicting no change", "least_change_taken_as_resolved": "0.95 eV"}, "conduction offset": {"bar": "missed, with a mean error in a change of 0.70 eV, against a bar of 0.35 and 1.42 for predicting no change", "least_change_taken_as_resolved": "0.95 eV"}}}, "warnings": ["GaP's bare levels, and so the dipole, are those of its partly filled plane, and may be far from a real surface's.", "Nothing tests whether the two crystals would react, or whether this interface could be grown. Other faces, endings or oxygen contents can give very different values."], "caution": "Some of these results are doubtful; see the notes after them.", "substrate": {"formula": "GaP", "space_group": "F-43m", "lattice_lengths_A": [5.434, 5.434, 5.434], "face": "(100)", "cells_in_the_ending": 2, "outer_planes_before_relaxing": "Ga, P₂ at 1.4 Å, Ga₂ at 2.7 Å", "hse06_gap_eV": 2.21, "r2scan_rvv10_gap_without_spin_orbit_coupling_eV": 1.79, "spin_orbit_coupling_included": true, "bare_ionisation_energy_eV": 5.3, "bare_electron_affinity_eV": 3.08}, "film": {"formula": "AgAlSe2", "space_group": "I-42d", "lattice_lengths_A": [5.976, 5.976, 10.875], "face": "(101)", "cells_in_the_ending": 1, "outer_planes_before_relaxing": "Ag, Se at 0.7 Å, Ag at 1.3 Å, Se at 2.2 Å", "note": "The lattice lengths are the unstrained crystal's, and the bare levels the strained film's.", "hse06_gap_eV": 2.31, "r2scan_rvv10_gap_without_spin_orbit_coupling_eV": 1.78, "spin_orbit_coupling_included": true, "bare_ionisation_energy_eV": 6.17, "bare_electron_affinity_eV": 3.85}, "fit": "4 cells of AgAlSe₂(101) on 10 of GaP(100), with [10-1] along [02-1], in 147.7 Å² and 268 atoms; the film is strained by +1.7% and −2.1% in the plane and +0.0% along its normal", "values": {"valence_offset_eV": -0.38, "conduction_offset_eV": -0.28, "work_of_separation_J_per_m2": 0.79, "shortest_distance_across_A": 2.32, "interface_dipole_eV": 0.49, "alignment": "staggered (type II), with the lower conduction edge in AgAlSe₂ and the higher valence edge in GaP"}, "standard_errors": {}, "definitions": {"valence_offset_eV": "The film's valence edge less the substrate's.", "conduction_offset_eV": "The film's conduction edge less the substrate's.", "work_of_separation_J_per_m2": "The energy to part the interface into two relaxed slabs, with the film still strained.", "shortest_distance_across_A": "The shortest distance between an atom of the substrate and one of the film.", "interface_dipole_eV": "How far joining raises the film's levels against the substrate's, from where a common vacuum level puts them."}, "search": ["the learned potential PET-MAD, with D3's dispersion, relaxed 96 placings of 4 pairs of endings, and has a work of separation of 0.84 J/m² for this one", "GaP(100) is made neutral by a partly filled outer plane, and ends, before relaxing and in 2 cells of its face, in Ga, P₂ at 1.4 Å, Ga₂ at 2.7 Å", "AgAlSe₂ ends, before relaxing and in one cell of its face, in Ag, Se at 0.7 Å, Ag at 1.3 Å, Se at 2.2 Å"], "other_endings": ["in the same DFT with GaP ending in P, Ga₂ at 1.4 Å, P₂ at 2.7 Å, which ranks 0.04 J/m² behind: valence offset +0.25 eV, conduction offset +0.35 eV, dipole −0.29 eV and work of separation 1.11 J/m² (its joined cell's furthest atom, of Ag, moved 2.09 Å; less sure, for states deep in a bare slab's gap and a rearranged joined cell)", "in the same DFT with GaP ending in P, Ga₂ at 1.4 Å, P₂ at 2.7 Å and AgAlSe₂ ending in Se, Al at 0.5 Å, Se at 1.1 Å, Al at 1.8 Å, which ranks 0.12 J/m² behind: valence offset −0.34 eV, conduction offset −0.24 eV, dipole −0.66 eV and work of separation 1.05 J/m² (its joined cell's furthest atom, of Se, moved 1.13 Å; less sure, for states deep in a bare slab's gap)"], "bonding": "shortest distance across 2.32 Å (Se–Ga, the film's atom first); contacts within 1.17 times their covalent radii and 0.7 Å of both atoms' shortest: Se–Ga 2.7 per nm² at 2.32–2.46 Å, Ag–P 7.4 per nm² at 2.42–2.70 Å, Ag–Ga 2.0 per nm² at 2.60–3.04 Å", "structure": {"cell_A": [[-3.843, 11.528, 0.0], [-11.528, -3.843, 0.0], [0.0, 0.0, 51.84]], "symbols": "Ga P P Ga Ga P P Ga Ga P P Ga Ga P P Ga Ga P P Ga Ga P P Ga Ga P P Ga Ga P P Ga Ga P P Ga Ga P P Ga Ga P P Ga Ga P P Ga Ga P P Ga Ga P P Ga Ga P P Ga Ga P P Ga Ga P P Ga Ga P P Ga Ga P P Ga Ga P P Ga Ga P P Ga Ga P P Ga Ga P P Ga Ga P P Ga Ga P P Ga Ga P P Ga Ga P P Ga Ga P P Ga Ga P P Ga Ga P P Ga Ga P P Ga Ga P P Ga Ga P P Ga Ga P P Ga Ga P P Ga Se Al Se Al Se Ag Se Ag Se Al Se Al Se Ag Se Ag Se Al Se Al Se Ag Se Ag Se Al Se Al Se Ag Se Ag Se Al Se Al Se Ag Se Ag Se Al Se Al Se Ag Se Ag Se Al Se Al Se Ag Se Ag Se Al Se Al Se Ag Se Ag Se Al Se Al Se Ag Se Ag Se Al Se Al Se Ag Se Ag Se Al Se Al Se Ag Se Ag Se Al Se Al Se Ag Se Ag Se Al Se Al Se Ag Se Ag Se Al Se Al Se Ag Se Ag Se Al Se Al Se Ag Se Ag Se Al Se Al Se Ag Se Ag", "substrate_atoms": 140, "positions_from_the_learned_potential_A": [[-9.61, 5.77, 6.67], [-9.6, 3.59, 6.8], [-5.76, 4.1, 6.8], [-11.52, 3.84, 8.24], [-7.68, 3.84, 8.24], [-7.69, 5.76, 9.63], [-7.68, 1.92, 9.63], [-5.76, 1.92, 10.98], [-9.61, 1.92, 10.98], [-9.61, 3.84, 12.34], [-5.76, 3.84, 12.34], [-7.69, -0.0, 13.7], [-7.69, 3.84, 13.7], [-7.69, 5.76, 15.05], [-7.69, 1.92, 15.05], [-9.61, 5.76, 16.41], [-9.61, 1.92, 16.41], [-9.61, 3.84, 17.77], [-5.76, 3.84, 17.77], [-7.69, -0.02, 19.15], [-7.68, 3.81, 19.13], [-7.73, 5.75, 20.43], [-7.66, 1.88, 20.53], [-5.71, 1.88, 21.89], [-5.79, 5.81, 21.71], [-9.69, 3.87, 23.29], [-5.61, 3.9, 23.03], [-7.59, 3.83, 24.09], [-9.61, -1.92, 6.67], [-13.44, 7.43, 6.8], [-9.6, 7.94, 6.8], [-15.37, 7.68, 8.24], [-11.53, 7.68, 8.24], [-7.69, -1.92, 9.63], [-11.52, 5.76, 9.63], [-9.6, 5.76, 10.98], [-13.45, 5.76, 10.98], [-13.45, 7.69, 12.34], [-9.61, 7.69, 12.34], [-11.53, 3.84, 13.7], [-11.53, 7.69, 13.7], [-7.69, -1.92, 15.05], [-11.53, 5.76, 15.05], [-9.61, -1.92, 16.41], [-13.45, 5.76, 16.41], [-13.45, 7.69, 17.77], [-9.61, 7.69, 17.77], [-11.53, 3.85, 19.14], [-11.53, 7.69, 19.17], [-7.7, -1.91, 20.57], [-11.56, 5.75, 20.51], [-9.62, 5.75, 21.83], [-9.59, 9.59, 21.93], [-13.56, 7.65, 23.26], [-9.48, 7.63, 23.22], [-11.51, 7.83, 24.18], [-13.45, 1.92, 6.67], [-1.92, 3.59, 6.8], [-9.6, 0.25, 6.8], [-3.84, 3.84, 8.24], [-11.53, -0.0, 8.24], [-11.53, 1.92, 9.63], [-11.52, -1.92, 9.63], [-9.6, -1.92, 10.98], [-1.92, 1.92, 10.98], [-1.92, 3.84, 12.34], [-9.61, -0.0, 12.34], [-0.0, 0.0, 13.7], [-11.53, -0.0, 13.7], [-11.53, 1.92, 15.05], [-11.53, -1.92, 15.05], [-1.92, 5.76, 16.41], [-1.92, 1.92, 16.41], [-1.92, 3.84, 17.77], [-9.61, 0.0, 17.77], [-11.53, -3.83, 19.12], [-11.52, 0.04, 19.12], [-11.51, 1.94, 20.51], [-11.5, -1.89, 20.43], [-9.68, -1.91, 21.91], [-9.58, 1.93, 21.9], [-2.09, 3.84, 23.18], [-9.58, 0.0, 23.28], [-11.64, 0.31, 24.21], [-5.76, 9.61, 6.67], [-5.76, 7.43, 6.8], [-13.45, 4.1, 6.8], [-7.68, 7.68, 8.24], [-3.84, 7.68, 8.24], [-3.84, 9.61, 9.63], [-3.84, 5.76, 9.63], [-13.44, 1.92, 10.98], [-5.76, 5.76, 10.98], [-5.76, 7.69, 12.34], [-13.45, 3.84, 12.34], [-3.84, 3.84, 13.7], [-3.84, 7.69, 13.7], [-3.84, 9.61, 15.05], [-3.84, 5.76, 15.05], [-5.76, 9.61, 16.41], [-5.76, 5.76, 16.41], [-5.76, 7.69, 17.77], [-13.45, 3.84, 17.77], [-3.85, 3.84, 19.12], [-3.83, 7.69, 19.1], [-3.83, 9.6, 20.44], [-3.83, 5.78, 20.42], [-1.94, 5.79, 21.84], [-13.5, 5.74, 21.89], [-5.84, 7.68, 23.14], [-13.51, 3.83, 23.27], [-3.94, 7.0, 24.27], [-5.76, 1.92, 6.67], [-5.76, -0.25, 6.8], [-1.92, 0.25, 6.8], [-7.68, -0.0, 8.24], [-3.84, -0.0, 8.24], [-3.84, 1.92, 9.63], [-7.68, 9.6, 9.63], [-5.76, 9.61, 10.98], [-5.76, -1.92, 10.98], [-5.76, -0.0, 12.34], [-1.92, 0.0, 12.34], [-7.69, 7.69, 13.7], [-3.84, 0.0, 13.7], [-3.84, 1.92, 15.05], [-7.69, 9.61, 15.05], [-5.76, 1.92, 16.41], [-9.61, 9.61, 16.41], [-5.76, -0.0, 17.77], [-1.92, 0.0, 17.77], [-7.7, 7.7, 19.13], [-3.84, -0.01, 19.12], [-3.85, 1.9, 20.45], [-7.7, 9.62, 20.5], [-5.73, 9.62, 21.81], [-1.9, 1.98, 21.76], [-5.77, 0.03, 23.48], [-1.62, 0.08, 23.06], [-3.57, -0.18, 24.12], [-10.86, -2.42, 45.17], [-13.17, 7.81, 44.08], [-7.69, 7.43, 44.33], [-11.57, 4.29, 43.53], [-11.34, 8.74, 42.97], [-9.21, 7.26, 42.19], [-10.53, 5.07, 41.5], [-9.18, -2.84, 40.94], [-8.12, 8.24, 40.0], [-11.88, 5.11, 39.55], [-7.72, -1.89, 38.89], [-9.73, 8.27, 38.23], [-10.61, 6.1, 37.78], [-9.48, -2.0, 36.91], [-14.43, 7.2, 36.27], [-12.15, 6.01, 35.63], [-8.19, -1.15, 34.76], [-10.03, 9.16, 34.31], [-10.67, 6.97, 33.65], [-8.84, 5.6, 32.99], [-10.68, -3.3, 32.54], [-12.43, 6.85, 31.67], [-7.77, 6.45, 31.03], [-6.42, -1.37, 30.33], [-11.1, 7.72, 29.63], [-9.18, 6.4, 29.08], [-10.67, -2.34, 28.32], [-12.65, 7.76, 27.79], [-7.69, 7.39, 27.46], [-1.34, 0.92, 27.09], [-11.14, 8.78, 26.28], [-7.61, 7.54, 24.82], [-9.9, 4.31, 45.17], [-8.37, 3.0, 44.08], [-2.88, 2.62, 44.33], [-6.77, -0.52, 43.53], [-6.53, 3.93, 42.97], [-4.41, 2.46, 42.19], [-5.73, 0.27, 41.5], [-8.22, 3.88, 40.94], [-3.32, 3.44, 40.0], [-7.07, 0.31, 39.55], [-6.76, 4.84, 38.89], [-4.92, 3.47, 38.23], [-5.81, 1.3, 37.78], [-8.52, 4.72, 36.91], [-9.62, 2.4, 36.27], [-7.34, 1.21, 35.63], [-7.23, 5.57, 34.76], [-5.22, 4.36, 34.31], [-5.87, 2.16, 33.65], [-4.03, 0.8, 32.99], [-9.72, 3.43, 32.54], [-7.63, 2.05, 31.67], [-2.97, 1.65, 31.03], [-5.35, 5.53, 30.3], [-6.28, 3.1, 29.72], [-4.37, 1.81, 29.09], [-9.93, 4.34, 28.21], [-8.02, 2.94, 28.06], [-3.14, 2.82, 27.23], [-11.61, 3.49, 24.72], [-6.64, 3.58, 26.23], [-3.88, 4.39, 24.82], [-5.1, -0.49, 45.17], [-7.41, 9.73, 44.08], [-13.45, 5.51, 44.33], [-5.81, 6.21, 43.53], [-5.57, 10.66, 42.97], [-3.45, 9.18, 42.19], [-4.77, 6.99, 41.5], [-3.41, -0.92, 40.94], [-13.88, 6.32, 40.0], [-6.11, 7.04, 39.55], [-1.96, 0.03, 38.89], [-3.96, 10.19, 38.23], [-4.84, 8.02, 37.78], [-3.72, -0.08, 36.91], [-8.66, 9.12, 36.27], [-6.38, 7.93, 35.63], [-2.42, 0.77, 34.76], [-4.26, 11.09, 34.31], [-4.91, 8.89, 33.65], [-3.07, 7.52, 32.99], [-4.91, -1.37, 32.54], [-6.67, 8.77, 31.67], [-13.53, 4.53, 31.03], [-0.62, 0.61, 30.31], [-5.31, 9.7, 29.62], [-3.26, 8.58, 28.97], [-5.06, -0.35, 28.29], [-7.07, 9.63, 28.0], [-13.65, 5.72, 27.09], [-5.71, 0.95, 25.94], [-6.14, 10.29, 25.94], [-3.7, 10.93, 24.97], [-4.14, 6.23, 45.17], [-2.61, 4.93, 44.08], [-8.65, 0.7, 44.33], [-1.01, 1.4, 43.53], [-12.3, 2.01, 42.97], [-10.18, 0.54, 42.19], [-11.49, -1.65, 41.5], [-2.45, 5.81, 40.94], [-9.08, 1.52, 40.0], [-1.31, 2.23, 39.55], [-12.53, 2.92, 38.89], [-10.69, 1.55, 38.23], [-11.57, -0.62, 37.78], [-2.76, 6.64, 36.91], [-3.86, 4.32, 36.27], [-1.58, 3.13, 35.63], [-12.99, 3.65, 34.76], [-10.99, 2.44, 34.31], [-11.63, 0.24, 33.65], [-9.8, -1.12, 32.99], [-3.95, 5.35, 32.54], [-1.86, 3.97, 31.67], [-8.73, -0.27, 31.03], [-11.19, 3.48, 30.34], [-12.03, 1.02, 29.68], [-10.04, -0.14, 29.04], [-3.82, 6.34, 28.31], [-1.97, 4.86, 27.8], [-8.48, 0.71, 27.49], [-5.49, 6.16, 26.23], [-11.7, 1.41, 26.29], [-7.93, -0.5, 24.99]], "relaxed_positions_A": [[-9.61, 5.77, 6.67], [-9.6, 3.59, 6.8], [-5.76, 4.1, 6.8], [-11.52, 3.84, 8.24], [-7.68, 3.84, 8.24], [-7.69, 5.76, 9.63], [-7.68, 1.92, 9.63], [-5.76, 1.92, 10.98], [-9.61, 1.92, 10.98], [-9.61, 3.84, 12.34], [-5.76, 3.84, 12.34], [-7.69, 0.0, 13.7], [-7.69, 3.84, 13.7], [-7.69, 5.76, 15.05], [-7.69, 1.92, 15.05], [-9.61, 5.76, 16.41], [-9.61, 1.92, 16.41], [-9.61, 3.84, 17.77], [-5.76, 3.84, 17.77], [-7.69, -0.01, 19.16], [-7.68, 3.8, 19.13], [-7.73, 5.75, 20.42], [-7.66, 1.89, 20.55], [-5.7, 1.89, 21.91], [-5.79, 5.79, 21.69], [-9.7, 3.88, 23.3], [-5.64, 3.93, 23.06], [-7.62, 3.83, 24.14], [-9.61, -1.92, 6.67], [-13.44, 7.43, 6.8], [-9.6, 7.94, 6.8], [-15.37, 7.68, 8.24], [-11.53, 7.68, 8.24], [-7.69, -1.92, 9.63], [-11.52, 5.76, 9.63], [-9.6, 5.76, 10.98], [-13.45, 5.76, 10.98], [-13.45, 7.69, 12.34], [-9.61, 7.69, 12.34], [-11.53, 3.84, 13.7], [-11.53, 7.69, 13.7], [-7.69, -1.92, 15.05], [-11.53, 5.76, 15.05], [-9.61, -1.92, 16.41], [-13.45, 5.76, 16.41], [-13.45, 7.69, 17.77], [-9.61, 7.69, 17.77], [-11.53, 3.85, 19.15], [-11.53, 7.69, 19.18], [-7.68, -1.91, 20.59], [-11.56, 5.75, 20.54], [-9.6, 5.75, 21.84], [-9.57, 9.61, 21.95], [-13.51, 7.65, 23.29], [-9.43, 7.64, 23.24], [-11.46, 7.84, 24.24], [-13.45, 1.92, 6.67], [-1.92, 3.59, 6.8], [-9.6, 0.25, 6.8], [-3.84, 3.84, 8.24], [-11.53, -0.0, 8.24], [-11.53, 1.92, 9.63], [-11.52, -1.92, 9.63], [-9.6, -1.92, 10.98], [-1.92, 1.92, 10.98], [-1.92, 3.84, 12.34], [-9.61, 0.0, 12.34], [0.0, 0.0, 13.7], [-11.53, 0.0, 13.7], [-11.53, 1.92, 15.05], [-11.53, -1.92, 15.05], [-1.92, 5.76, 16.41], [-1.92, 1.92, 16.41], [-1.92, 3.84, 17.77], [-9.61, 0.0, 17.77], [-11.52, -3.83, 19.12], [-11.52, 0.04, 19.13], [-11.52, 1.94, 20.53], [-11.49, -1.89, 20.44], [-9.66, -1.91, 21.92], [-9.59, 1.93, 21.92], [-2.09, 3.8, 23.2], [-9.57, -0.0, 23.31], [-11.64, 0.27, 24.23], [-5.76, 9.61, 6.67], [-5.76, 7.43, 6.8], [-13.45, 4.1, 6.8], [-7.68, 7.68, 8.24], [-3.84, 7.68, 8.24], [-3.84, 9.61, 9.63], [-3.84, 5.76, 9.63], [-13.44, 1.92, 10.98], [-5.76, 5.76, 10.98], [-5.76, 7.69, 12.34], [-13.45, 3.84, 12.34], [-3.84, 3.84, 13.7], [-3.84, 7.69, 13.7], [-3.84, 9.61, 15.05], [-3.84, 5.76, 15.05], [-5.76, 9.61, 16.41], [-5.76, 5.76, 16.41], [-5.76, 7.69, 17.77], [-13.45, 3.84, 17.77], [-3.85, 3.84, 19.12], [-3.83, 7.69, 19.11], [-3.82, 9.61, 20.45], [-3.81, 5.78, 20.44], [-1.94, 5.78, 21.89], [-13.51, 5.72, 21.92], [-5.78, 7.7, 23.05], [-13.54, 3.82, 23.33], [-4.02, 6.98, 24.34], [-5.76, 1.92, 6.67], [-5.76, -0.25, 6.8], [-1.92, 0.25, 6.8], [-7.68, -0.0, 8.24], [-3.84, -0.0, 8.24], [-3.84, 1.92, 9.63], [-7.68, 9.6, 9.63], [-5.76, 9.61, 10.98], [-5.76, -1.92, 10.98], [-5.76, 0.0, 12.34], [-1.92, 0.0, 12.34], [-7.69, 7.69, 13.7], [-3.84, 0.0, 13.7], [-3.84, 1.92, 15.05], [-7.69, 9.61, 15.05], [-5.76, 1.92, 16.41], [-9.61, 9.61, 16.41], [-5.76, 0.0, 17.77], [-1.92, 0.0, 17.77], [-7.7, 7.7, 19.12], [-3.85, 0.0, 19.11], [-3.85, 1.91, 20.46], [-7.71, 9.64, 20.5], [-5.74, 9.68, 21.78], [-1.89, 1.99, 21.73], [-5.74, 0.04, 23.51], [-1.6, 0.1, 23.05], [-3.54, -0.17, 24.14], [-10.89, -2.45, 45.2], [-13.2, 7.77, 44.1], [-7.72, 7.39, 44.35], [-11.6, 4.25, 43.55], [-11.37, 8.7, 42.99], [-9.24, 7.23, 42.22], [-10.56, 5.04, 41.52], [-9.21, -2.87, 40.96], [-8.15, 8.21, 40.03], [-11.91, 5.08, 39.57], [-7.75, -1.92, 38.91], [-9.76, 8.24, 38.25], [-10.64, 6.07, 37.8], [-9.51, -2.04, 36.93], [-14.46, 7.17, 36.29], [-12.18, 5.98, 35.65], [-8.22, -1.19, 34.79], [-10.06, 9.13, 34.33], [-10.7, 6.93, 33.67], [-8.87, 5.57, 33.02], [-10.71, -3.33, 32.56], [-12.46, 6.82, 31.69], [-7.8, 6.42, 31.05], [-6.43, -1.38, 30.34], [-11.12, 7.7, 29.65], [-9.21, 6.36, 29.11], [-10.7, -2.38, 28.31], [-12.67, 7.73, 27.81], [-7.74, 7.37, 27.44], [-1.34, 0.9, 27.04], [-11.13, 8.79, 26.32], [-7.51, 7.5, 24.78], [-9.93, 4.27, 45.2], [-8.4, 2.97, 44.1], [-2.91, 2.59, 44.35], [-6.8, -0.55, 43.55], [-6.56, 3.9, 42.99], [-4.44, 2.42, 42.22], [-5.76, 0.23, 41.52], [-8.25, 3.85, 40.96], [-3.35, 3.41, 40.03], [-7.1, 0.28, 39.57], [-6.79, 4.8, 38.91], [-4.95, 3.44, 38.25], [-5.84, 1.27, 37.8], [-8.55, 4.69, 36.93], [-9.65, 2.36, 36.29], [-7.37, 1.17, 35.65], [-7.26, 5.54, 34.79], [-5.25, 4.33, 34.33], [-5.9, 2.13, 33.67], [-4.06, 0.76, 33.02], [-9.75, 3.39, 32.56], [-7.66, 2.01, 31.69], [-3.0, 1.61, 31.05], [-5.39, 5.49, 30.34], [-6.31, 3.05, 29.74], [-4.39, 1.77, 29.12], [-9.96, 4.31, 28.22], [-8.05, 2.91, 28.09], [-3.15, 2.77, 27.24], [-11.61, 3.61, 24.78], [-6.66, 3.57, 26.28], [-3.9, 4.38, 24.82], [-5.13, -0.53, 45.2], [-7.44, 9.69, 44.1], [-13.48, 5.47, 44.35], [-5.84, 6.17, 43.55], [-5.6, 10.62, 42.99], [-3.48, 9.15, 42.22], [-4.8, 6.96, 41.52], [-3.44, -0.95, 40.96], [-13.91, 6.29, 40.03], [-6.14, 7.0, 39.57], [-1.99, -0.0, 38.91], [-3.99, 10.16, 38.25], [-4.88, 7.99, 37.8], [-3.75, -0.12, 36.93], [-8.69, 9.09, 36.29], [-6.41, 7.9, 35.65], [-2.45, 0.73, 34.79], [-4.29, 11.05, 34.33], [-4.94, 8.85, 33.67], [-3.1, 7.49, 33.02], [-4.94, -1.41, 32.56], [-6.7, 8.74, 31.69], [-13.56, 4.49, 31.05], [-0.64, 0.59, 30.32], [-5.33, 9.67, 29.62], [-3.28, 8.55, 28.99], [-5.07, -0.38, 28.28], [-7.08, 9.61, 28.0], [-13.64, 5.67, 27.1], [-5.7, 0.99, 25.95], [-6.12, 10.22, 25.92], [-3.69, 10.97, 24.97], [-4.17, 6.2, 45.2], [-2.64, 4.89, 44.1], [-8.68, 0.67, 44.35], [-1.04, 1.37, 43.55], [-12.33, 1.98, 42.99], [-10.21, 0.5, 42.22], [-11.52, -1.69, 41.52], [-2.48, 5.77, 40.96], [-9.11, 1.49, 40.03], [-1.34, 2.2, 39.57], [-12.56, 2.88, 38.91], [-10.72, 1.51, 38.25], [-11.6, -0.66, 37.8], [-2.79, 6.61, 36.93], [-3.89, 4.29, 36.29], [-1.61, 3.1, 35.65], [-13.02, 3.61, 34.79], [-11.02, 2.41, 34.33], [-11.66, 0.21, 33.67], [-9.83, -1.16, 33.02], [-3.98, 5.32, 32.56], [-1.89, 3.93, 31.69], [-8.76, -0.31, 31.05], [-11.21, 3.45, 30.35], [-12.06, 0.97, 29.69], [-10.07, -0.19, 29.06], [-3.83, 6.29, 28.38], [-2.0, 4.82, 27.81], [-8.52, 0.68, 27.5], [-5.5, 6.18, 26.33], [-11.77, 1.47, 26.26], [-7.91, -0.49, 25.02]], "largest_force_eV_per_A": 0.047}, "notes_on_the_results": {"known_limit": "The crystals have begun to react or mix, which the values include, where atoms have lost at least half of their shortest bonds to their own crystal and are bonded to the other: 1 Ag of AgAlSe₂ (from Se to P). Our DFT code often warns that a k-mesh, which is shifted off Γ, lacks the crystal's symmetry. For 107 bulk crystals with that warning, the HSE06 gaps were within 0.1 eV of VASP's. Its effect on the slabs is untested.", "warnings": ["The joined cell has rearranged, moving an atom of Ag in AgAlSe₂ by 2.7 Å, and another search could end elsewhere."]}, "run_times": ["structure search with the learned potential PET-MAD and D3 (268 atoms): 1,568 s on 16 vCPUs (AMD EPYC).", "r²SCAN+rVV10 potentials and edges of a bulk crystal in our DFT code, 2 runs (2 to 8 atoms): 3 to 6 s each on 16 vCPUs (AMD EPYC).", "HSE06 band edges of a bulk crystal in our DFT code, 2 runs (2 to 8 atoms): 8 to 9 s each on 16 vCPUs (AMD EPYC, Intel Xeon).", "r²SCAN+rVV10 relaxation of a slab in our DFT code, 7 runs (128 to 268 atoms): 167 to 1,650 s each on 16 vCPUs (AMD EPYC, Intel Xeon).", "r²SCAN+rVV10 single point of a slab in our DFT code, 7 runs (128 to 268 atoms): 84 to 527 s each on 16 vCPUs (AMD EPYC, Intel Xeon)."]}